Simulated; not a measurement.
{"formula": "Ni2RhSe4", "space_group": "Imma", "property": "plasma frequency and Fermi velocity", "method": {"name": "r²SCAN", "program": "The DFT code and BoltzTraP2 26.3.1", "known_error": "In our tests on 28 metals, its plasma frequencies missed the measured ones by 13% in the median and were mostly too high, most of all in the magnets Fe and FeSn, at 1.7 and 2.6 times the measured."}, "notes": ["BoltzTraP2 interpolated the bands from 171 irreducible k-points. The sums over the Fermi surface are at 300 K, without spin–orbit coupling. The plasma frequency is Drude's, unscreened. All electrons are taken to have one mean free path λ, which isn't calculated. Correlations that make electrons heavier are left out.", "These are the figures of the magnetic order that is given, and can change much with that order.", "The remaining notes are on the crystal's structure and ground state.", "Without a U, r²SCAN can turn an insulating sulfide or selenide with moments into a metal, as r²SCAN did GaV₄S₈ in our tests, though most such metals had no gap in HSE06 either."], "caution": "The crystal's structure or ground state is in some doubt; see the notes after the results.", "values": {"plasma_frequency_eV": 2.78, "rms_fermi_velocity_1e5_m_per_s": 3.4, "resistivity_times_mean_free_path_1e-16_ohm_m2": 23.2, "lowest_plasma_frequency_eV": 2.52, "highest_plasma_frequency_eV": 3.22, "resistivity_times_mean_free_path_along_best_axis_1e-16_ohm_m2": 17.6, "resistivity_times_mean_free_path_along_worst_axis_1e-16_ohm_m2": 28.6, "spin_polarisation_of_current_percent": -15}, "structure": {"cell": {"a": 7.093, "b": 7.154, "c": 10.064}, "sites": [["Ni", "4c", 0.25, 0.25, 0.25], ["Ni", "4e", 0, 0.25, 0.6261], ["Rh", "4a", 0, 0, 0], ["Se", "8h", 0, 0.0166, 0.2461], ["Se", "8i", 0.2393, 0.25, 0.0103]], "relaxed_in": "r²SCAN", "starting_structure": "a guess, made by putting other elements into another crystal's structure, and relaxing or resizing it with learned potentials"}, "ground_state": {"method": "r²SCAN", "program": "dft", "energy_above_hull_meV_per_atom": 0, "magnetic_order": "ferrimagnetic"}, "notes_on_the_results": {"notes": ["The plasma frequency is 3.22 eV along b, 2.53 along c and 2.52 along a, with a root mean square of 2.78.", "The resistivity times λ is 17.6 × 10⁻¹⁶ Ω m² along b, 26.7 along c and 28.6 along a, with a harmonic mean of 23.2.", "The mean plasma frequency is 1.81 eV for the majority spin and 2.11 eV for the minority spin, which add in squares. In these sums the two spins have 0.22 and 0.24 states per eV and atom, with root-mean-square velocities of 3.21 and 3.56 × 10⁵ m/s. With one relaxation time, the current's spin polarisation is 15%, in favour of the minority spin.", "The remaining notes are on the crystal's structure and ground state.", "Learned potentials relaxed some other structures of this formula and put them higher, and DFT didn't calculate them, so one may still be lower.", "DFT often gives a metal weak moments that the real one lacks, so this one's may not be real."]}, "run_times": {"this_property": ["r²SCAN single point with band energies, 3 runs (14 atoms, 7×7×7 k-mesh, spin-polarised): from 37 s (bands at 58 k-points) to 81 s (bands at 320 k-points) on 16 vCPUs (AMD EPYC), summing to 2.6 min.", "BoltzTraP2, band interpolation and Boltzmann transport, 2 runs (14 atoms): 4 s (13 bands, 58 irreducible k-points) and 4 s (14 bands, 171 irreducible k-points) on 4 vCPUs (Intel Xeon).", "Together these used 43 vCPU-minutes."]}}